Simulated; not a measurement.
{"formula": "BaLaGe2", "space_group": "Cmcm", "property": "magnetic ground state among collinear orders", "method": {"name": "r²SCAN", "program": "dft", "known_error": "On metals with no moment on V to Ni or in an f shell in our tests, it told rightly whether a magnet has a net moment or is an antiferromagnet in 4 of 7, gave moments to 7 of 18 that have no magnetic order, and made weak magnets' moments several times too large. Its competing phases and elements may have used one too. Put on one zero, their energies agreed within 0.13 meV per atom in nine of ten, but about one magnetic run in fifty ended in another state."}, "notes": ["The moments are spins alone, and a site's is that within a sphere whose radius is about 0.4 of its atom's shortest bond."], "caution": "Some of these results are doubtful; see the notes after them.", "structure": {"cell": {"a": 4.7, "b": 15.158, "c": 6.866}, "sites": [["Ba", "4c", 0, 0.223, 0.25], ["La", "4c", 0, 0.9547, 0.25], ["Ge", "8f", 0, 0.4194, 0.5612]], "relaxed_in": "r²SCAN", "starting_structure": "a guess, made by putting other elements into another crystal's structure, and relaxing or resizing it with learned potentials"}, "values": {"magnetic_order": "antiferromagnetic", "kind_of_order_is_decided_in_this_method": true, "net_moment_μB_per_formula_unit": 0.0, "site_moments_μB": {"La": [0.09, -0.09]}, "list_of_orders": [{"order": "the ground state's order", "energy_meV_per_magnetic_atom": -24}, {"order": "parallel spins", "energy_meV_per_magnetic_atom": 0}, {"order": "no moments", "energy_meV_per_magnetic_atom": 61}]}, "ground_state": {"method": "r²SCAN", "program": "dft", "energy_above_hull_meV_per_atom": 1}, "notes_on_the_results": {"notes": ["By their coarse meshes of k-points, the list's energies can be several meV off.", "Spins are opposed in half of the La–La pairs at 3.70 Å and in all at 4.70 Å. The spins form (111) layers 1.5 to 2.2 Å apart, two up and two down. Only some starts reach its moments, and DFT often gives such a metal moments that the real one lacks, so this one's may not be real.", "This is the lowest state found from seven collinear starts. The list's distances and energies, per La, are from rougher runs with fewer k-points, on the structure relaxed from parallel spins. With the two compared states relaxed and with the full k-points, this state lies 25 meV per La below parallel spins. Most of the moment lies outside the spheres of the atoms that count as magnetic, so these energies aren't couplings between those atoms' spins. The list leaves out further states, from −17.5 up."]}}